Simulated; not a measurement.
{"formula": "YIrAl4Si2", "space_group": "P4/mmm", "property": "orbital make-up of the electronic states", "method": {"name": "r²SCAN, with Löwdin's projections of the states", "program": "our DFT code", "known_error": "In our tests on 61 crystals, our DFT code and VASP agreed within 0.05 eV on a centre and 1 point on a share nine times in ten, but another choice of orbitals often changes a share by 10 to 60% of itself, and typically moves a centre by 0.1 eV, or by 0.3 for an early metal's d and 0.7 for a metal's p."}, "notes": ["Our DFT code projects the states on free atoms' orbitals, made orthogonal by Löwdin's method, and our own script averages over energy, so counts and shares are approximate.", "A shell's centre is the mean energy of the middle 80% of its filled states, over all its element's atoms, and its marks are the means around their 10% and 90% points. Its count includes its share of the bonds, so a formally empty shell has one too.", "Energies are from the Fermi level, and states are counted down to −12 eV, or −17 for Y 4d, Al 3p and Si 3p. A shell may have gaps between its marks, so its centre is a mean and needn't be a level. Weight in a distant band can pull a mark far out, and the centre too.", "Densities of states are of both spins, and are converged to about 5%, except beside narrow peaks and in dips. Those at the Fermi level are averaged over about 0.1 eV, so beside a steep edge they take in its tail.", "The rest of the states lies in shells that aren't named, such as most elements' outer s, or in no orbital, as between the atoms. Most metals' empty p shells aren't projected on, so their neighbours' counts and shares take in part of that weight.", "The d shell of Y is wide enough to take in part of the neighbours' states, so its weight in the filled states and at the Fermi level can be too high.", "These states are calculated without spin–orbit coupling, which would split Ir 5d."], "structure": {"cell": {"a": 4.169, "c": 8.133}, "sites": [["Y", "1a", 0, 0, 0], ["Ir", "1b", 0, 0, 0.5], ["Al", "4i", 0, 0.5, 0.3325], ["Si", "2h", 0.5, 0.5, 0.141]], "relaxed_in": "r²SCAN", "starting_structure": "a guess, made by putting other elements into another crystal's structure, and relaxing or resizing it with learned potentials"}, "values": {"filled_shells": {"Y 4d": {"electrons_per_atom": 2.1, "centre_eV": -3.22, "lower_mark_eV": -8.3, "upper_mark_eV": -0.6}, "Ir 5d": {"electrons_per_atom": 8.3, "centre_eV": -3.81, "lower_mark_eV": -5.7, "upper_mark_eV": -2.1}, "Al 3p": {"electrons_per_atom": 2.0, "centre_eV": -4.53, "lower_mark_eV": -9.3, "upper_mark_eV": -1.0}, "Si 3p": {"electrons_per_atom": 3.1, "centre_eV": -4.19, "lower_mark_eV": -7.8, "upper_mark_eV": -1.4}}, "states_at_the_fermi_level_per_eV_per_atom": 0.27, "mean_states_per_eV_per_atom_in_ranges_from_the_fermi_level": {"−1.5 to 0 eV": 0.27, "−0.3 to 0 eV": 0.31, "0 to 0.3 eV": 0.2, "0 to 1.5 eV": 0.43}, "shares_at_the_fermi_level_percent": {"Al 3p": 36, "Y 4d": 20, "Si 3p": 20, "Ir 5d": 3, "the rest": 21}, "states_at_the_fermi_level_per_eV_per_atom_of_its_element": {"Y 4d": 0.44, "Ir 5d": 0.066, "Al 3p": 0.19, "Si 3p": 0.21}}, "ground_state": {"method": "r²SCAN", "program": "our DFT code", "energy_above_hull_meV_per_atom": 26, "magnetic_order": "none"}, "notes_on_the_results": {"notes": ["Within 1.5 eV of the Fermi level the density of states, per eV and atom and averaged over about 0.1 eV, is highest (0.62) at +1.10 eV. Within 1.5 eV of the Fermi level it is lowest (0.19) at +0.15 eV."]}, "run_times": {"this_property": ["Our DFT code, r²SCAN single point with density of states (8 atoms, 405 k-points, 2,048-point k-mesh for the density of states): 7 s on 16 vCPUs (AMD EPYC)."]}}